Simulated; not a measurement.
{"title": "C dissolved in AuAl₂, between its sites and at its vacancies", "series": ["C in intermetallic compounds, at vacancies", "C in intermetallic compounds, between the sites", "Light impurities in AuAl₂, at Al vacancies", "Light impurities in AuAl₂, at Au vacancies", "Light impurities in AuAl₂, between the sites"], "method": "Plane-wave PAW DFT in VASP 6.6.1, in a neutral periodic cell of the ideal crystal, of fixed size, with no spin–orbit coupling. The supercells have no spin, though PBEsol tested the guest's main structures for a moment. The learned potentials PET-MAD-S 1.6 and PET-OMat-S 1.0 proposed structures and shaped the optimiser's steps, and give none of the values. r²SCAN relaxed them with quicker settings: a coarse 2×2×2 k-mesh, a smearing of 0.2 eV, a cutoff of 400 eV, and softer PAW datasets, some with fewer semicore shells. Those also gave the guest's force constants, by central differences with the host held still. Its final energies are single points at 500 eV, with the recommended or harder datasets, on a 5×5×5 mesh in the coarse mesh's density (Harris's energy), extrapolated from a smearing of 0.1 eV to none. For those each structure was given any symmetry that it had within 0.1 Å, and stretched to those datasets' lattice, which was relaxed at 800 eV. r²SCAN+rVV10, PBEsol and RPBE gave single points at those structures on the coarse mesh, stretched to each one's own lattice (for r²SCAN+rVV10 only to first order, by the pressure), and take r²SCAN's correction for the mesh and its force constants. Each relaxed its own gases and elements.", "search": "Each potential relaxed the guest from starts all over the crystal and within 2.8 Å of each vacancy, and shook the lowest forms. Forms with a neighbour of another element in the vacancy, and the guest at that neighbour's site, were also sought. r²SCAN screened the unlike low ones by single points, and relaxed the likeliest. A lower form can be missed, and the guest meets no other defect or guest. Twenty random cases were searched again, harder and from another seed but with the same potentials. They gave no lower interstitial, and one trap that was 0.04 eV lower. ", "definitions": "A solution energy is that of putting one guest atom in the crystal, in the lowest form found, and is positive where that costs energy. It's static unless it has the zero-point energies, of the guest and the gas alone. At a vacancy the guest may take the empty site or lie beside it, and the removed atom joins its own pure element (face-centred cubic Al; face-centred cubic Au), so those energies are lower in a crystal that is poor in that element, and the sites are not for one equilibrium. A binding energy is that gained when an interstitial guest meets a vacancy that is already there. A solubility is the guests per host atom in equilibrium with 1 bar of each named gas, for an ideal gas and guests that don't meet. Above about −2 it only says how far the guest's activity must fall for the solution to be dilute, and any compound that the guest forms with the host would cap it. Values at a temperature count the guest's own harmonic vibrations and its equivalent places, but not the host's vibrations, expansion, melting or changes of phase, which can be worth a decade or two. A relaxation volume is the defect's swelling of the crystal at a fixed shape: the rise in the cell's pressure times its volume, over the bulk modulus for an even scaling of the perfect crystal. A free crystal's can differ much where the crystal is anisotropic or its atoms shift under pressure, and a small one even in sign. The strain energy is roughly what the even swelling would release, and hasn't been taken off.", "known_errors": "We found no sound measurement for this sort of guest and host, so these values are unchecked. In tests, a still finer mesh moved solution and binding energies by up to 0.07 eV (6%) in eight cases, harder datasets at 600 eV by up to 0.04 eV (1%) in six, and a self-consistent density moved five solution energies by up to 0.03 eV (1%). Seventeen metals' vacancies were within 3% of a second program's. The fine mesh's own correction can be 0.6 eV (20 to 60%), so the other methods, which borrow it, aren't wholly independent. The cell's size wasn't tested. Relaxation volumes come from the coarse mesh, and were up to 12% off for five interstitials, and probably about 20% for copper's vacancy, though one doubtful test gave 50%.", "host": {"name": "AuAl₂", "structure": "fluorite", "space_group": "Fm-3m (225)", "r²SCAN lattice constants, Å": [6.005, 6.005, 6.005], "r²SCAN bulk modulus, under a uniform stretch with no relaxation, GPa": 119, "supercell": "96 sites, about 12 Å or more from their images", "formation energy, eV per atom": {"r²SCAN": -0.49, "r²SCAN+rVV10": -0.47, "PBEsol": -0.46, "RPBE": -0.42}, "r²SCAN mean Bader charges, e": {"Au": -3.61, "Al": 1.81}}, "forms": {"as an interstitial": {"solution energy, eV": {"from diamond": {"static": {"r²SCAN": 3.17, "r²SCAN+rVV10": 3.21, "PBEsol": 3.33, "RPBE": 3.09}}, "from CH₄, leaving H₂": {"static": {"r²SCAN": 4.51, "r²SCAN+rVV10": 4.43, "PBEsol": 4.62, "RPBE": 4.54}, "with zero-point energies": {"r²SCAN": 3.94, "r²SCAN+rVV10": 3.86, "PBEsol": 4.07, "RPBE": 3.99}}}, "agreement": "r²SCAN, r²SCAN+rVV10, PBEsol and RPBE put the static solution energy from diamond from 3.09 to 3.33 eV, a spread of 8% of r²SCAN's value.", "log₁₀ of the solubility in this form": {"under CH₄ and H₂": {"100 °C": {"r²SCAN": -49.9, "r²SCAN+rVV10": -48.7, "PBEsol": -51.5, "RPBE": -50.5}, "400 °C": {"r²SCAN": -25.2, "r²SCAN+rVV10": -24.5, "PBEsol": -26.1, "RPBE": -25.5}, "800 °C": {"r²SCAN": -13.4, "r²SCAN+rVV10": -13.0, "PBEsol": -14.0, "RPBE": -13.7}}}, "r²SCAN's lowest form": {"form": "The guest lies 1.42 Å from the nearest site, which is one of Au.", "guest's nearest atoms' distances, Å": {"Al": [2.05, 2.05, 2.05, 2.05], "Au": [2.09]}, "guest's Bader charge, e": -2.38, "guest's Bader volume, Å³": 18.2, "quanta of the guest's vibrations, meV": [64, 67, 67], "relaxation volume, Å³": 8.6, "strain energy of the fixed cell, eV": 0.02, "atoms around the guest (x y z from it, Å)": "Al 1.44 -0.21 1.44; Al -1.44 -0.21 1.44; Al 1.44 -0.21 -1.44; Al -1.44 -0.21 -1.44; Au 0.00 2.09 0.00; Au 0.00 -1.64 -3.06; Au 0.00 -1.64 3.06; Au -3.06 -1.64 0.00; Au 3.06 -1.64 0.00"}}, "at the Al vacancy": {"lone vacancy's formation energy, eV": {"r²SCAN": 1.92, "r²SCAN+rVV10": 2.01, "PBEsol": 1.94, "RPBE": 1.5}, "solution energy, with the making of the vacancy, eV": {"from diamond": {"static": {"r²SCAN": 3.75, "r²SCAN+rVV10": 3.77, "PBEsol": 3.79, "RPBE": 3.43}}, "from CH₄, leaving H₂": {"static": {"r²SCAN": 5.1, "r²SCAN+rVV10": 4.99, "PBEsol": 5.09, "RPBE": 4.88}, "with zero-point energies": {"r²SCAN": 4.51, "r²SCAN+rVV10": 4.41, "PBEsol": 4.51, "RPBE": 4.31}}}, "binding energy, eV": {"static": {"r²SCAN": 1.33, "r²SCAN+rVV10": 1.45, "PBEsol": 1.48, "RPBE": 1.16}, "with zero-point energies": {"r²SCAN": 1.35, "r²SCAN+rVV10": 1.46, "PBEsol": 1.5, "RPBE": 1.17}}, "agreement": "r²SCAN, r²SCAN+rVV10, PBEsol and RPBE put the static binding energy from 1.16 to 1.48 eV, a spread of 24% of r²SCAN's value.", "log₁₀ of the vacancies per host atom that would trap half of the guests": {"100 °C": {"r²SCAN": -19.1, "r²SCAN+rVV10": -20.6, "PBEsol": -21.1, "RPBE": -16.7}, "400 °C": {"r²SCAN": -11.0, "r²SCAN+rVV10": -11.9, "PBEsol": -12.1, "RPBE": -9.7}, "800 °C": {"r²SCAN": -7.3, "r²SCAN+rVV10": -7.8, "PBEsol": -8.0, "RPBE": -6.5}}, "in r²SCAN": {"form": "The guest lies 0.79 Å from the nearest site, which is one of Au. Sites with no atom of their own within 0.7 Å: Au (0.8 Å from the guest), Al (3.1 Å from the guest). An atom of Au (2.3 Å from the guest) lies off the sites, or shares one.", "guest's nearest atoms' distances, Å": {"Al": [2.09, 2.09, 2.09, 2.1], "Au": [2.33]}, "guest's Bader charge, e": -2.43, "guest's Bader volume, Å³": 20.0, "quanta of the guest's vibrations, meV": [43, 60, 60], "relaxation volume, Å³": -9.8, "strain energy of the fixed cell, eV": 0.02, "atoms around the guest (x y z from it, Å)": "Al 1.41 0.69 -1.38; Al -1.38 0.69 1.41; Al 1.41 0.65 1.41; Al -1.40 0.70 -1.40; Au -0.86 -1.98 -0.86; Al 1.51 -2.37 1.51; Al 1.58 -2.41 -1.55; Al -1.55 -2.41 1.58"}}, "at the Au vacancy": {"lone vacancy's formation energy, eV": {"r²SCAN": 3.09, "r²SCAN+rVV10": 3.07, "PBEsol": 2.85, "RPBE": 2.63}, "solution energy, with the making of the vacancy, eV": {"from diamond": {"static": {"r²SCAN": 3.58, "r²SCAN+rVV10": 3.54, "PBEsol": 3.68, "RPBE": 3.58}}, "from CH₄, leaving H₂": {"static": {"r²SCAN": 4.93, "r²SCAN+rVV10": 4.76, "PBEsol": 4.98, "RPBE": 5.03}, "with zero-point energies": {"r²SCAN": 4.31, "r²SCAN+rVV10": 4.14, "PBEsol": 4.37, "RPBE": 4.43}}}, "binding energy, eV": {"static": {"r²SCAN": 2.67, "r²SCAN+rVV10": 2.74, "PBEsol": 2.49, "RPBE": 2.14}, "with zero-point energies": {"r²SCAN": 2.72, "r²SCAN+rVV10": 2.79, "PBEsol": 2.55, "RPBE": 2.19}}, "agreement": "r²SCAN, r²SCAN+rVV10, PBEsol and RPBE put the static binding energy from 2.14 to 2.74 eV, a spread of 22% of r²SCAN's value.", "log₁₀ of the vacancies per host atom that would trap half of the guests": {"100 °C": {"r²SCAN": -38.0, "r²SCAN+rVV10": -38.9, "PBEsol": -35.6, "RPBE": -30.9}, "400 °C": {"r²SCAN": -21.8, "r²SCAN+rVV10": -22.3, "PBEsol": -20.5, "RPBE": -17.9}, "800 °C": {"r²SCAN": -14.4, "r²SCAN+rVV10": -14.7, "PBEsol": -13.5, "RPBE": -11.9}}, "in r²SCAN": {"form": "The guest is on a site of Au, 0.38 Å from its centre.", "guest's nearest atoms' distances, Å": {"Al": [2.21, 2.21, 2.4, 2.4, 2.4, 2.4]}, "guest's Bader charge, e": -2.72, "guest's Bader volume, Å³": 23.1, "quanta of the guest's vibrations, meV": [23, 33, 36], "relaxation volume, Å³": -17.0, "strain energy of the fixed cell, eV": 0.06, "atoms around the guest (x y z from it, Å)": "Al -1.41 -1.20 1.20; Al 1.41 -1.20 1.20; Al -1.40 -1.09 -1.62; Al 1.40 -1.09 -1.62; Al -1.40 1.62 1.09; Al 1.40 1.62 1.09; Al -1.54 1.84 -1.84; Al 1.54 1.84 -1.84"}}}, "run_times": ["a perfect crystal, relaxed in r²SCAN in VASP, 5 runs (1 to 3 atoms): 50 to 234 s each on 32 vCPUs (AMD EPYC, Intel Xeon).", "a perfect crystal, relaxed in PBEsol in VASP, 4 runs (1 to 3 atoms): 27 to 57 s each on 32 vCPUs (AMD EPYC).", "a perfect crystal, relaxed in RPBE in VASP, 4 runs (1 to 3 atoms): 27 to 71 s each on 32 vCPUs (AMD EPYC, Intel Xeon).", "a perfect crystal, relaxed in r²SCAN+rVV10 in VASP, 4 runs (1 to 3 atoms): 52 to 129 s each on 32 vCPUs (AMD EPYC).", "a reference gas, relaxed in r²SCAN in VASP, with its vibrations, 2 runs (2 to 5 atoms): 197 to 443 s each on 16 vCPUs (AMD EPYC).", "a reference gas, relaxed in PBEsol in VASP, with its vibrations, 2 runs (2 to 5 atoms): 195 to 223 s each on 16 vCPUs (AMD EPYC).", "a reference gas, relaxed in RPBE in VASP, with its vibrations, 2 runs (2 to 5 atoms): 90 to 269 s each on 16 vCPUs (AMD EPYC, Intel Xeon).", "a reference gas, relaxed in r²SCAN+rVV10 in VASP, with its vibrations, 2 runs (2 to 5 atoms): 550 to 2,214 s each on 16 vCPUs (AMD EPYC).", "single points in r²SCAN and r²SCAN+rVV10 in VASP, with Bader charges by critic2, and r²SCAN's levels on the fine mesh, 9 runs (95 to 97 atoms): 1,132 to 3,504 s each on 32 vCPUs (AMD EPYC, Intel Xeon).", "a PBEsol single point in VASP, on the coarse mesh, 9 runs (95 to 97 atoms): 254 to 511 s each on 16 vCPUs (AMD EPYC, Intel Xeon).", "a RPBE single point in VASP, on the coarse mesh, 9 runs (95 to 97 atoms): 264 to 589 s each on 16 vCPUs (AMD EPYC, Intel Xeon).", "a search for forms and paths with the learned potential PET-MAD-S 1.6, which only proposes structures (97 atoms): 584 s on 8 vCPUs (AMD EPYC).", "a search for forms and paths with the learned potential PET-OMat-S 1.0, which only proposes structures (97 atoms): 598 s on 8 vCPUs (AMD EPYC).", "the choice of the next runs, with any further paths from the learned potential PET-MAD-S 1.6, 7 runs: 2 to 129 s each on 4 vCPUs (AMD EPYC, Intel Xeon).", "a r²SCAN single point in VASP, to screen a proposed structure, 26 runs (95 to 97 atoms): 259 to 1,295 s each on 16 vCPUs (AMD EPYC, Intel Xeon).", "a r²SCAN relaxation in VASP, with the guest's force constants, 8 runs (96 to 97 atoms): 982 to 1,968 s each on 32 vCPUs (AMD EPYC, Intel Xeon).", "a r²SCAN search for a saddle in VASP, with the guest's force constants and a descent to its ends, 5 runs (97 atoms): 1,369 to 3,033 s each on 32 vCPUs (AMD EPYC, Intel Xeon).", "a r²SCAN search for a saddle in VASP, from an elastic band, with the guest's force constants and a descent to its ends (97 atoms): 2,270 s on 32 vCPUs (AMD EPYC).", "PBEsol single points in VASP, with and without spin, 4 runs (96 to 97 atoms): 687 to 1,204 s each on 16 vCPUs (AMD EPYC, Intel Xeon).", "a search for single sites' forms with the learned potential PET-MAD-S 1.6, which only proposes structures, 2 runs (95 atoms): 153 to 344 s each on 4 vCPUs (AMD EPYC, Intel Xeon).", "a search for single sites' forms with the learned potential PET-OMat-S 1.0, which only proposes structures, 2 runs (95 atoms): 200 to 285 s each on 4 vCPUs (AMD EPYC).", "a r²SCAN relaxation in VASP, 2 runs (95 atoms): 561 to 625 s each on 32 vCPUs (AMD EPYC).", "a search for the guest's forms at a vacancy with the learned potential PET-MAD-S 1.6, which only proposes structures, 4 runs (96 atoms): 161 to 270 s each on 8 vCPUs (AMD EPYC).", "a search for the guest's forms at a vacancy with the learned potential PET-OMat-S 1.0, which only proposes structures, 2 runs (96 atoms): 134 to 234 s each on 8 vCPUs (AMD EPYC)."]}